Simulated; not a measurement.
{"reaction": "SiH(CH3)2(N(CH3)2) + H2 → SiH2(CH3)(N(CH3)2) + CH4", "what": "Hydrogenolysis in the gas: one H of H2 takes the place of CH3 on Si, and that leaves with the other.", "about": "One reaction of two uncharged molecules in the gas. The first is a precursor for atomic layer or chemical vapour deposition, a fragment of one or the product of its earlier exchanges, and the other a co-reactant, etchant, by-product or radical that it may meet. Such reactions run where doses overlap, and are only analogues of those on a surface. The reaction was listed by rule, so the same pair may react faster in another way, and its molecules may never have been made. Each is taken as a monomer, though some, such as BH3 and many of Al's, dimerise. Formulas show which atoms are joined, and no multiple bonds.", "method": {"program": "PySCF 2.15.1, in Gaussian basis sets with density fitting. Elements beyond Kr have scalar-relativistic core potentials, and lighter ones no relativity.", "search": "The learned potential OrbMol-v2 searched each molecule's shapes, conformers and spins. It sought the path from random guesses with the bonds half made, and by drawing the free molecules together, and followed each saddle down on both sides. Isomers of one complex are taken to interconvert freely.", "structures": "The lowest few forms of each molecule and the lowest path's saddles were relaxed in ωB97X-D3(BJ), in def2-TZVP with def2-SVP on C and H. So were that path's intermediates, and the reactants' complex and the deepest one where the potential binds them by over 34 kJ/mol, in one whole spin. That functional also gave the harmonic vibrations (by finite differences), the dipoles, the Mayer bond orders and the Hirshfeld charges, whose free atoms are spherical, spin-restricted Hartree–Fock ones.", "energies": "Single points on those structures in def2-TZVPD, with no counterpoise correction. ωB97M-V is the main method, and each molecule has the spin that is lowest in it. Open shells are unrestricted, and so is a singlet saddle, pair's complex or molecule with a partly filled d shell, where ωB97X-D3(BJ) finds that lower. Those states were tested for stability only in that functional, from which the others start. The d⁰ molecules of Cr, Ru and Os were tested too, unless a doubt says otherwise, but are taken as open shells only where all four functionals prefer that by 8 kJ/mol or more, since exact exchange favours it. Other singlet molecules are restricted and untested. r²SCAN has no exact exchange, and usually puts barriers too low. Spin–orbit coupling is left out, but for the levels of free O, OH and halogen atoms, which are from separate first-order PBE0 runs in our DFT code.", "CCSD(T)": "On restricted Hartree–Fock orbitals with a frozen core, in def2-TZVPP, plus MP2's change on going to def2-QZVPP. It isn't extrapolated to a complete basis. Transition metals' outer s and p shells, and the d shells of Ga to Br and In to I, are correlated in these valence bases with no counterpoise correction, which overbinds their saddles and complexes (by up to 26 kJ/mol, or 39%, in a few tests in MP2).", "thermal_terms": "Ideal gases at 1 bar, of rigid rotors with unscaled harmonic vibrations, each in one conformer. The entropy of modes under about 100 cm⁻¹ is damped by Grimme's formula. All the methods share these terms.", "rates": "Transition-state theory from the free reactants over each saddle, with Eckart's tunnelling. That is in series with their meeting, as hard spheres 5 Å across, and with the products' parting, by detailed balance with such a meeting (or for a single product, with its falling apart at kT/h). They're forward rates, in the limit of high pressure, with any complex in a steady state. An error of 10 kJ/mol changes one eightfold at 300 °C. The shared entropies' error can be tenfold too, and isn't in the spread."}, "known_errors": ["Against measurements on small molecules, ωB97M-V missed three of our five marks. Its reaction enthalpies are off by 7 kJ/mol on average (8%) in 27 cases with no transition metal, which passed, and by 20 (24%) in 14 with one, which missed. Its 16 rates of abstraction are off threefold on average, which passed. Its 12 other rates are off twentyfold, and their changes between like cases by 106%, which missed. The worst are its only two of transition metals: Ti(NMe2)4 with NH3 is ten million times too slow, for no known reason, and Fe(CO)4 with H2, which changes spin, 20,000 times too fast. Its 20 activation energies are off by 7 kJ/mol (42%), which missed. In that order CCSD(T), which lacks that Ti case, is off by 6%, 16%, elevenfold, eightfold and 21%. Four more cases have no calculated rate. Nearly all the rates are of silanes and germanes, and none is of Mo, W, Ru, Rh or Ir, nor of an exchange between centres, a silylation, an addition to an oxo or a transfer of O.", "In 47 random cases with a rate, most of them small, a separate search from other random starts gave one over ten times higher in 1 (2%), by 300,000 times, and over ten times lower in 2.", "DFT refines only the potential's lowest saddle for a stage, unless that fails. "], "molecules": {"SiH(CH3)2(N(CH3)2)": {"spin": "singlet", "reacting_bonds": ["Si–C 1.87 Å, order 1.12"], "charges_e": ["Si +0.39"], "dipole_D": 0.85, "symmetry_number": 1}, "H2": {"spin": "singlet", "reacting_bonds": ["H–H 0.76 Å, order 1.00"], "dipole_D": 0.0, "symmetry_number": 2}, "SiH2(CH3)(N(CH3)2)": {"spin": "singlet", "reacting_bonds": ["Si–H 1.49 Å, order 0.95"], "charges_e": ["Si +0.36"], "dipole_D": 1.14, "symmetry_number": 1}, "CH4": {"spin": "singlet", "reacting_bonds": ["H–C 1.10 Å, order 1.00"], "dipole_D": 0.0, "symmetry_number": 12}}, "reaction_enthalpy_at_298_K_kJ_mol": {"ωB97M-V": -9.5, "PW6B95-D3(BJ)": -13.2, "PBE0-D3(BJ)": -10.9, "r²SCAN-D4": -8.1, "CCSD(T)": -10.7, "range": "5.1 kJ/mol, 49% of their mean size", "signs": "agree"}, "of_which_zero_point_kJ_mol": 15.7, "reaction_entropy_at_298_K_J_mol_K": 15.5, "ωB97M-V_reaction_free_energy_at_1_bar_kJ_mol": {"100 °C": -15.2, "200 °C": -16.1, "300 °C": -16.6, "400 °C": -16.8}, "paths": [{"whole_spin": "singlet", "tries": 160, "path": "The lowest found. A lower one may exist.", "stages": [{"saddle_between": "the reactants' complex and the products' complex, by descents on the potential, whose saddle is like this one", "imaginary_mode_cm-1": "1480i", "enthalpy_over_the_free_reactants_at_298_K_kJ_mol": {"ωB97M-V": 271.1, "PW6B95-D3(BJ)": 262.5, "PBE0-D3(BJ)": 249.9, "r²SCAN-D4": 251.4, "CCSD(T)": 276.3, "range": "26.4 kJ/mol, 10% of their mean size", "signs": "agree"}, "of_which_zero_point_kJ_mol": 14.3, "entropy_at_298_K_J_mol_K": -127.1, "parting": ["Si–C 2.18 Å, order 0.58", "H–H 1.10 Å, order 0.35"], "forming": ["Si–H 1.75 Å, order 0.41", "H–C 1.38 Å, order 0.36"], "other_bonds_between_the_two": ["Si–H 1.65 Å, order 0.29"], "charge_on_the_first_reactants_atoms_e": 0.02, "structure_Å": "C 0.00 0.00 0.00; H 0.79 0.59 -0.51; H 0.43 -0.97 0.30; H -0.28 0.54 0.92; N -1.14 -0.20 -0.87; C -1.74 1.05 -1.29; H -2.61 0.86 -1.94; H -2.08 1.65 -0.42; H -1.03 1.67 -1.87; Si -1.72 -1.73 -1.40; H -2.76 -1.21 -2.35; C -0.70 -2.94 -2.39; H -0.95 -2.89 -3.47; H -0.87 -3.97 -2.05; H 0.38 -2.73 -2.27; C -3.36 -2.87 -0.55; H -3.63 -3.38 -1.49; H -4.08 -2.06 -0.34; H -3.41 -3.61 0.27; H -2.07 -2.67 -0.10; H -1.02 -2.41 0.05"}]}], "rates": {"°C": [100, 200, 300, 400], "log10_rate_constant_cm3_per_molecule_and_s": {"ωB97M-V": [-50.2, -42.4, -37.3, -33.7], "PW6B95-D3(BJ)": [-49.0, -41.5, -36.5, -33.0], "PBE0-D3(BJ)": [-47.2, -40.1, -35.4, -32.0], "r²SCAN-D4": [-47.4, -40.3, -35.5, -32.1], "CCSD(T)": [-50.9, -43.0, -37.8, -34.1], "range": [3.7, 2.9, 2.4, 2.1]}, "ωB97M-V_log10_chance_per_collision": [-41.4, -33.7, -28.6, -25.0], "ωB97M-V_limited_at_300_°C_by": "a saddle", "ωB97M-V_tunnelling_factor_at_the_highest_saddle": [7.5, 2.8, 1.9, 1.6]}, "run_times": ["search over shapes, conformers and spins, with the learned potential OrbMol-v2, 4 runs (2 to 19 atoms): 9 to 49 s each on 4 vCPUs (AMD EPYC, Intel Xeon).", "ωB97X-D3(BJ) relaxations and vibrations, and single points in four functionals, in PySCF, 2 runs (16 to 19 atoms): 295 to 431 s each on 8 vCPUs (AMD EPYC).", "ωB97X-D3(BJ) relaxations and vibrations, and single points in four functionals, in PySCF, 2 runs (2 to 5 atoms): 8 to 15 s each on 4 vCPUs (AMD EPYC).", "search for a reaction's path, with the learned potential OrbMol-v2, 2 runs (21 atoms): 521 to 555 s each on 16 vCPUs (Intel Xeon).", "ωB97X-D3(BJ) saddle search and vibrations, and single points in four functionals, in PySCF (21 atoms): 742 s on 8 vCPUs (AMD EPYC).", "CCSD(T) in a triple-zeta basis, and MP2 in that and a quadruple-zeta one, in PySCF, 3 runs (16 to 21 atoms): 469 to 1,846 s each on 16 vCPUs (AMD EPYC, Intel Xeon).", "CCSD(T) in a triple-zeta basis, and MP2 in that and a quadruple-zeta one, in PySCF, 2 runs (2 to 5 atoms): 4 to 7 s each on 4 vCPUs (AMD EPYC)."]}